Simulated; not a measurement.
{"material": "I4₁/amd ZrSiO₄(100) on Pmmm KAuO₂(011)", "family": "junctions of semiconductors and insulators", "design": {"substrate": "KAuO2", "film": "ZrSiO4", "fit": 1}, "method": "One abrupt interface between two stoichiometric slabs in vacuum, at 0 K, with the film strained to the substrate. Indices are on the axes of each space group's standard setting. Each crystal was relaxed beforehand in r²SCAN+rVV10 in VASP. The learned potential PET-MAD ranked its faces and endings, and with D3 chose the arrangement, and but for magnetic metals and some other magnets set the film's thinning and inner displacements and each slab's far face, which DFT holds as they are. r²SCAN+rVV10 in our DFT code (PAW, 480 eV, dipole correction) relaxed up to 6 Å on each side of the interface, and the same atoms of each slab alone, for up to three pairs of endings. The values are those of the pair with the highest work of separation less the cost of its two cuts, which is the potential's less what the bare slabs gain in DFT. Band edges are those of the unstrained bulk crystals in HSE06, plus any spin–orbit shift from r²SCAN in VASP, lined up by the atoms' potentials in each slab's middle, and followed to the interface along any field there.", "check_against_measurements": {"summary": "The valence offsets were compared with published measurements on 103 pairs, whatever face was measured, and the conduction offsets on 40, many of them derived from measured gaps. They were 0.91 and 0.93 eV off (root mean square). Half of the valence offsets were within 0.38 eV, but 19 missed by over 1 eV, and the worst by 3.9 eV. Sorted afterwards, those with a face that is said to be made neutral by a partly filled plane, or with a warning of a field, did no better than predicting no change, and those with a gap of over 6 eV were about 1.2 eV off. The work and the dipole are unchecked. About a fifth of the library was added after this comparison: most of its magnets, ordered alloys and semimetals, every crystal of over 24 atoms, and those with Pr, Nd or a noble gas.", "properties": {"valence offset": {"bar": "missed, with a mean error in a change of 0.92 eV, against a bar of 0.35 and 1.76 for predicting no change", "least_change_taken_as_resolved": "0.95 eV"}, "conduction offset": {"bar": "missed, with a mean error in a change of 0.70 eV, against a bar of 0.35 and 1.42 for predicting no change", "least_change_taken_as_resolved": "0.95 eV"}}}, "warnings": ["Nothing tests how far the two crystals would react in time, or whether this interface could be grown. Other faces, endings or oxygen contents can give very different values."], "caution": "Some of these results are doubtful; see the notes after them.", "substrate": {"formula": "KAuO2", "space_group": "Pmmm", "lattice_lengths_A": [3.025, 3.519, 5.806], "face": "(011)", "cells_in_the_ending": 1, "outer_planes_before_relaxing": "O, KAu at 0.7 Å, O at 1.4 Å", "on_the_relaxed_bare_face": "each element's outermost atom lies at a depth of 0.0 Å for O, 0.5 Å for Au and 0.5 Å for K", "hse06_gap_eV": 2.9, "r2scan_rvv10_gap_without_spin_orbit_coupling_eV": 1.52, "spin_orbit_coupling_included": true, "bare_ionisation_energy_eV": 6.01, "bare_electron_affinity_eV": 3.11}, "film": {"formula": "ZrSiO4", "space_group": "I4_1/amd", "lattice_lengths_A": [6.605, 6.605, 5.99], "face": "(100)", "cells_in_the_ending": 1, "outer_planes_before_relaxing": "O₂, Zr₂Si₂O₄ at 1.2 Å, O₂ at 2.4 Å", "on_the_relaxed_bare_face": "each element's outermost atom lies at a depth of 0.0 Å for O, 1.0 Å for Si and 1.2 Å for Zr", "note": "The lattice lengths are the unstrained crystal's, and the bare levels the strained film's.", "hse06_gap_eV": 6.49, "r2scan_rvv10_gap_without_spin_orbit_coupling_eV": 5.27, "spin_orbit_coupling_included": true, "bare_ionisation_energy_eV": 8.94, "bare_electron_affinity_eV": 2.45}, "fit": "1 cell of ZrSiO₄(100) on 2 of KAuO₂(011), with [001] along [100], in 41.1 Å² and 136 atoms; the film is strained by +2.8% and +1.0% in the plane and −0.6% along its normal", "values": {"valence_offset_eV": -1.19, "conduction_offset_eV": 2.4, "work_of_separation_J_per_m2": 0.78, "shortest_distance_across_A": 2.43, "interface_dipole_eV": 1.74, "alignment": "straddling (type I), with the lower conduction edge in KAuO₂ and the higher valence edge in KAuO₂"}, "standard_errors": {}, "definitions": {"valence_offset_eV": "The film's valence edge less the substrate's.", "conduction_offset_eV": "The film's conduction edge less the substrate's.", "work_of_separation_J_per_m2": "The energy to part the interface into two relaxed slabs, with the film still strained.", "shortest_distance_across_A": "The shortest distance between an atom of the substrate and one of the film.", "interface_dipole_eV": "How far joining raises the film's levels against the substrate's, from where a common vacuum level puts them."}, "search": ["the learned potential PET-MAD, with D3's dispersion, relaxed 32 placings, and has a work of separation of 0.82 J/m² for this one", "KAuO₂ ends, before relaxing and in one cell of its face, in O, KAu at 0.7 Å, O at 1.4 Å", "ZrSiO₄ ends, before relaxing and in one cell of its face, in O₂, Zr₂Si₂O₄ at 1.2 Å, O₂ at 2.4 Å"], "other_endings": [], "bonding": "shortest distance across 2.43 Å (Zr–O, the film's atom first); contacts within 1.17 times their covalent radii and 0.7 Å of both atoms' shortest: Zr–O 4.9 per nm² at 2.43–2.53 Å, O–K 12.2 per nm² at 2.74–3.09 Å", "structure": {"cell_A": [[6.05, 0.0, 0.0], [0.0, 6.789, 0.0], [0.0, 0.0, 56.0]], "symbols": "O K Au O O K Au O O K Au O O K Au O O K Au O O K Au O O K Au O O K Au O O K Au O O K Au O O K Au O O K Au O O K Au O O K Au O O K Au O O K Au O O O Zr Zr Si Si O O O O O O O O Zr Zr Si Si O O O O O O O O Zr Zr Si Si O O O O O O O O Zr Zr Si Si O O O O O O O O Zr Zr Si Si O O O O O O O O Zr Zr Si Si O O O O O O", "substrate_atoms": 64, "positions_from_the_learned_potential_A": [[1.52, 1.45, 6.88], [0.01, 6.14, 7.44], [0.0, 2.68, 7.34], [1.52, 3.92, 7.84], [1.51, 6.4, 9.78], [0.0, 4.16, 10.36], [0.0, 0.76, 10.43], [1.51, 1.93, 11.06], [1.51, 4.59, 12.7], [0.0, 2.33, 13.39], [0.0, 5.73, 13.39], [1.51, 0.08, 14.08], [1.51, 2.76, 15.71], [0.0, 0.51, 16.4], [0.0, 3.9, 16.4], [1.51, 5.04, 17.09], [1.51, 0.94, 18.72], [0.0, 5.47, 19.41], [0.0, 2.08, 19.41], [1.51, 3.22, 20.1], [1.51, 5.9, 21.73], [0.0, 3.65, 22.42], [0.0, 0.25, 22.42], [1.51, 1.4, 23.11], [1.52, 4.0, 24.86], [6.03, 1.8, 25.41], [0.01, 5.21, 25.41], [1.52, 6.33, 26.16], [1.67, 1.76, 29.14], [0.01, 6.48, 28.54], [0.07, 3.04, 28.54], [1.53, 4.31, 29.23], [4.54, 1.45, 6.88], [3.03, 6.14, 7.44], [3.03, 2.68, 7.34], [4.54, 3.92, 7.84], [4.54, 6.4, 9.78], [3.03, 4.16, 10.36], [3.03, 0.76, 10.43], [4.54, 1.93, 11.06], [4.54, 4.59, 12.7], [3.02, 2.33, 13.39], [3.02, 5.73, 13.39], [4.54, 0.08, 14.08], [4.54, 2.76, 15.71], [3.02, 0.51, 16.4], [3.02, 3.9, 16.4], [4.54, 5.04, 17.09], [4.54, 0.94, 18.72], [3.02, 5.47, 19.41], [3.02, 2.08, 19.41], [4.54, 3.22, 20.1], [4.54, 5.9, 21.73], [3.02, 3.65, 22.42], [3.02, 0.25, 22.42], [4.54, 1.4, 23.11], [4.55, 4.09, 24.69], [3.06, 1.8, 25.44], [3.04, 5.21, 25.41], [4.54, 6.41, 25.96], [4.61, 1.86, 27.83], [3.16, 6.4, 28.52], [3.13, 3.08, 28.55], [4.64, 4.27, 27.91], [1.15, 4.73, 49.12], [2.12, 1.34, 49.12], [3.81, 1.34, 47.93], [5.5, 4.73, 47.93], [2.38, 4.73, 48.08], [0.89, 1.33, 48.08], [3.51, 5.94, 48.09], [5.81, 0.12, 48.09], [3.51, 3.52, 48.09], [5.81, 2.55, 48.09], [1.9, 1.34, 46.74], [1.37, 4.73, 46.74], [4.31, 1.34, 45.9], [5.01, 4.73, 45.9], [0.89, 4.73, 44.69], [2.38, 1.34, 44.69], [5.43, 1.34, 44.69], [3.89, 4.73, 44.69], [0.44, 2.58, 44.69], [2.83, 3.49, 44.68], [0.44, 0.1, 44.68], [2.83, 5.97, 44.68], [4.99, 4.73, 43.48], [4.33, 1.34, 43.48], [1.31, 4.73, 42.62], [1.96, 1.34, 42.62], [3.9, 1.34, 41.41], [5.42, 4.73, 41.41], [2.41, 4.73, 41.41], [0.86, 1.34, 41.41], [3.48, 5.97, 41.41], [5.84, 0.11, 41.41], [3.48, 3.5, 41.41], [5.84, 2.57, 41.41], [1.96, 1.34, 40.2], [1.31, 4.73, 40.2], [4.33, 1.34, 39.34], [4.99, 4.73, 39.34], [0.87, 4.73, 38.13], [2.4, 1.34, 38.13], [5.43, 1.34, 38.13], [3.88, 4.73, 38.13], [0.46, 2.57, 38.13], [2.81, 3.5, 38.13], [0.45, 0.1, 38.13], [2.81, 5.97, 38.13], [4.99, 4.73, 36.92], [4.33, 1.34, 36.92], [1.31, 4.73, 36.05], [1.96, 1.34, 36.05], [3.9, 1.33, 34.86], [5.42, 4.74, 34.86], [2.41, 4.73, 34.84], [0.86, 1.34, 34.85], [3.47, 5.97, 34.87], [5.85, 0.1, 34.86], [3.47, 3.49, 34.85], [5.85, 2.58, 34.85], [1.96, 1.33, 33.62], [1.31, 4.74, 33.62], [4.35, 1.29, 32.82], [4.96, 4.78, 32.84], [0.86, 4.7, 31.56], [2.4, 1.37, 31.57], [5.4, 1.32, 31.56], [3.92, 4.75, 31.58], [0.42, 2.58, 31.59], [2.85, 3.49, 31.6], [0.49, 0.14, 31.43], [2.77, 5.94, 31.43], [5.08, 4.81, 30.45], [4.24, 1.27, 30.43]], "relaxed_positions_A": [[1.52, 1.45, 6.88], [0.01, 6.14, 7.44], [0.0, 2.68, 7.34], [1.52, 3.92, 7.84], [1.51, 6.4, 9.78], [0.0, 4.16, 10.36], [0.0, 0.76, 10.43], [1.51, 1.93, 11.06], [1.51, 4.59, 12.7], [0.0, 2.33, 13.39], [0.0, 5.73, 13.39], [1.51, 0.08, 14.08], [1.51, 2.76, 15.71], [0.0, 0.51, 16.4], [0.0, 3.9, 16.4], [1.51, 5.04, 17.09], [1.51, 0.94, 18.72], [0.0, 5.47, 19.41], [0.0, 2.08, 19.41], [1.51, 3.22, 20.1], [1.51, 5.9, 21.73], [0.0, 3.65, 22.42], [0.0, 0.25, 22.42], [1.51, 1.4, 23.11], [1.52, 4.01, 24.84], [6.03, 1.8, 25.41], [0.01, 5.22, 25.4], [1.53, 6.34, 26.14], [1.67, 1.77, 29.17], [0.01, 6.48, 28.51], [0.06, 3.03, 28.55], [1.52, 4.3, 29.25], [4.54, 1.45, 6.88], [3.03, 6.14, 7.44], [3.03, 2.68, 7.34], [4.54, 3.92, 7.84], [4.54, 6.4, 9.78], [3.03, 4.16, 10.36], [3.03, 0.76, 10.43], [4.54, 1.93, 11.06], [4.54, 4.59, 12.7], [3.02, 2.33, 13.39], [3.02, 5.73, 13.39], [4.54, 0.08, 14.08], [4.54, 2.76, 15.71], [3.02, 0.51, 16.4], [3.02, 3.9, 16.4], [4.54, 5.04, 17.09], [4.54, 0.94, 18.72], [3.02, 5.47, 19.41], [3.02, 2.08, 19.41], [4.54, 3.22, 20.1], [4.54, 5.9, 21.73], [3.02, 3.65, 22.42], [3.02, 0.25, 22.42], [4.54, 1.4, 23.11], [4.55, 4.09, 24.69], [3.06, 1.8, 25.43], [3.04, 5.22, 25.4], [4.55, 6.41, 25.96], [4.6, 1.87, 27.84], [3.15, 6.39, 28.5], [3.12, 3.07, 28.55], [4.63, 4.26, 27.94], [1.14, 4.73, 49.12], [2.12, 1.33, 49.12], [3.81, 1.33, 47.93], [5.5, 4.73, 47.93], [2.38, 4.73, 48.08], [0.88, 1.33, 48.08], [3.51, 5.94, 48.1], [5.8, 0.12, 48.1], [3.51, 3.51, 48.1], [5.8, 2.54, 48.09], [1.9, 1.33, 46.74], [1.37, 4.73, 46.74], [4.3, 1.33, 45.9], [5.01, 4.73, 45.9], [0.89, 4.73, 44.69], [2.38, 1.33, 44.69], [5.42, 1.33, 44.69], [3.89, 4.73, 44.69], [0.44, 2.57, 44.69], [2.83, 3.49, 44.69], [0.44, 0.09, 44.69], [2.83, 5.97, 44.69], [4.99, 4.73, 43.49], [4.33, 1.33, 43.49], [1.3, 4.73, 42.62], [1.96, 1.33, 42.62], [3.9, 1.33, 41.41], [5.42, 4.73, 41.41], [2.41, 4.73, 41.41], [0.86, 1.33, 41.41], [3.48, 5.96, 41.41], [5.83, 0.1, 41.41], [3.48, 3.49, 41.41], [5.84, 2.57, 41.41], [1.96, 1.33, 40.2], [1.3, 4.73, 40.2], [4.33, 1.33, 39.34], [4.99, 4.73, 39.34], [0.87, 4.73, 38.13], [2.39, 1.33, 38.13], [5.43, 1.33, 38.13], [3.88, 4.73, 38.13], [0.45, 2.57, 38.13], [2.81, 3.5, 38.13], [0.45, 0.1, 38.13], [2.81, 5.96, 38.13], [4.99, 4.73, 36.92], [4.33, 1.33, 36.92], [1.3, 4.73, 36.05], [1.96, 1.33, 36.06], [3.89, 1.33, 34.86], [5.42, 4.73, 34.86], [2.41, 4.73, 34.84], [0.86, 1.33, 34.84], [3.46, 5.97, 34.87], [5.85, 0.09, 34.87], [3.46, 3.48, 34.85], [5.85, 2.58, 34.85], [1.96, 1.32, 33.62], [1.31, 4.74, 33.62], [4.36, 1.28, 32.83], [4.95, 4.78, 32.84], [0.86, 4.69, 31.55], [2.4, 1.37, 31.56], [5.39, 1.32, 31.56], [3.91, 4.75, 31.57], [0.41, 2.58, 31.6], [2.85, 3.48, 31.6], [0.49, 0.14, 31.42], [2.77, 5.93, 31.43], [5.08, 4.81, 30.46], [4.23, 1.26, 30.44]], "largest_force_eV_per_A": 0.058}, "notes_on_the_results": {"warnings": ["The joined cell has rearranged, moving an atom of O in KAuO₂ by 1.5 Å, and another search could end elsewhere."]}, "run_times": ["structure search with the learned potential PET-MAD and D3 (136 atoms): 396 s on 16 vCPUs (AMD EPYC).", "r²SCAN+rVV10 potentials and edges of a bulk crystal in our DFT code, 2 runs (4 to 12 atoms): 5 s each on 16 vCPUs (AMD EPYC).", "HSE06 band edges of a bulk crystal in our DFT code, 2 runs (4 to 12 atoms): 8 to 9 s each on 16 vCPUs (AMD EPYC, Intel Xeon).", "r²SCAN+rVV10 relaxation of a slab in our DFT code, 3 runs (64 to 136 atoms): 61 to 889 s each on 16 vCPUs (AMD EPYC, Intel Xeon).", "r²SCAN+rVV10 single point of a slab in our DFT code, 3 runs (64 to 136 atoms): 36 to 155 s each on 16 vCPUs (AMD EPYC, Intel Xeon)."]}